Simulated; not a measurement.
{"formula": "Sr2RhIrO6", "space_group": "C2/m", "property": "band gap", "method": {"name": "HSE06, without phonons or spin–orbit coupling", "program": "dft", "known_error": "In our tests HSE06 and r²SCAN disagreed on which magnets are half-metals, as on Co₂MnSi and Co₂FeSi, and we have no test of one spin's gap against measurement."}, "notes": ["HSE06 exaggerates a metal's splitting of the spins, and can make a half-metal of one that really has no such gap, or no moments.", "The calculation keeps the crystal's symmetry, so it could miss a gap that needs orbitals or charges to order, or atoms to pair.", "Spin–orbit coupling, which is left out, can open a gap in a partly filled 4d or 5d shell.", "An atomic sphere holds only a third to three quarters of a 4d or 5d ion's spin.", "The remaining notes are on the crystal's structure and ground state.", "Without a U, r²SCAN can turn an insulating oxide or halide with moments into a metal.", "The magnetic orders were compared without spin–orbit coupling, which is strong on Rh and Ir, and can change which is lowest.", "r²SCAN can give a metal moments that are too large, or that the real one lacks, and can choose the wrong order."], "caution": "The crystal's structure or ground state is in some doubt; see the notes after the results.", "structure": {"cell": {"a": 10.175, "b": 3.204, "c": 7.494, "beta": 90.21}, "sites": [["Sr", "4i", 0.2488, 0, 0.2451], ["Rh", "2a", 0, 0, 0], ["Ir", "2c", 0, 0, 0.5], ["O", "4i", 0.0649, 0, 0.7458], ["O", "4i", 0.3788, 0, 0.9543], ["O", "4i", 0.3807, 0, 0.546]], "relaxed_in": "r²SCAN", "starting_structure": "a guess, made by putting other elements into another crystal's structure, and relaxing or resizing it with learned potentials"}, "values": {"band_gap_eV": 0.0, "gap_of_one_spin_eV": 3.35, "sizes_of_the_largest_moments_within_atomic_spheres_μB": {"Ir": 0.62, "Rh": 0.33, "O": 0.19}}, "ground_state": {"method": "r²SCAN", "program": "dft", "energy_above_hull_meV_per_atom": 0, "band_gap_eV": 0.0, "band_gap_with_spin_orbit_eV": 0.0, "magnetic_order": "ferromagnetic", "kind_of_order_is_decided_in_this_method": false}, "notes_on_the_results": {"notes": ["The valence and conduction bands overlap, by at least 0.07 eV.", "It is a half-metal in HSE06: the majority spin has a gap of 3.35 eV, with the Fermi level about 0.8 eV above the gap's lower edge.", "In r²SCAN it is a half-metal too.", "The remaining notes are on the crystal's structure and ground state.", "The magnetic order is undecided, since the lowest states are too close to rank with confidence.", "Spin–orbit coupling takes the ground state's density of states at the Fermi level from 0.21 to 0.29 per eV per atom."]}, "run_times": {"this_property": ["HSE06 single point with band energies, 2 runs (10 atoms, 144 k-points, spin-polarised): 49 s (bands at 13 k-points) and 52 s (bands at 12 k-points) on 16 vCPUs (AMD EPYC).", "PBEsol+U single point, 6 runs (10 atoms, 24 k-points, spin-polarised): 7 to 10 s each on 4 vCPUs (AMD EPYC), summing to 52 s.", "PBEsol+U search for the lowest filling of the orbitals (10 atoms, 24 k-points, spin-polarised, light settings): 26 s on 4 vCPUs (AMD EPYC).", "Together these used 32 vCPU-minutes."]}}